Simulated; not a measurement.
{"formula": "Sr4V2O9", "space_group": "P-3c1", "property": "band gap", "method": {"name": "HSE06, without phonons or spin–orbit coupling, but for the values that name the coupling", "program": "dft", "known_error": "In our tests on 25 oxides of early transition metals to which it gave 2 to 4 eV, HSE06 missed the measured gap, mostly an edge of absorption, by 0.4 eV on average, and was usually too wide."}, "structure": {"cell": {"a": 5.773, "c": 14.731}, "sites": [["Sr", "4d", "1/3", "2/3", 0.035], ["Sr", "4d", "1/3", "2/3", 0.2995], ["V", "4c", 0, 0, 0.1499], ["O", "6f", 0.243, 0, 0.25], ["O", "12g", 0.0472, 0.2957, 0.9062]], "relaxed_in": "r²SCAN", "starting_structure": "a guess, made by putting other elements into a known structure and scaling its cell"}, "values": {"band_gap_eV": 3.51, "gap_type": "indirect, but nearly direct", "valence_top_at": "Γ", "conduction_bottom_at": "M", "least_direct_gap_eV": 3.52, "least_direct_gap_at": "M", "band_gap_with_spin_orbit_eV": 3.5}, "ground_state": {"method": "r²SCAN", "program": "dft", "energy_above_hull_meV_per_atom": 233, "band_gap_eV": 2.25, "magnetic_order": "none"}, "notes_on_the_results": {"notes": ["The gap with spin–orbit coupling is HSE06's, less the 0.01 eV that the coupling takes from the gap in r²SCAN on this structure."]}, "run_times": {"this_property": ["HSE06 single point with band energies (30 atoms, 36 k-points, bands at 3 k-points): 44 s on 16 vCPUs (AMD EPYC).", "r²SCAN+SOC single point with band energies (30 atoms, 36 k-points, with a search for the band edges over many further k-points): 31 s on 16 vCPUs (AMD EPYC).", "Together these used 20 vCPU-minutes.", "Of these, the runs added for a study of the band edges with spin–orbit coupling (methods run: r²SCAN+SOC) used 8.3 vCPU-minutes.", "A calculation may also rest on runs that weren't added for it."]}}